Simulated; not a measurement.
{"formula": "PbBOF3", "space_group": "P2_1/c", "property": "orbital make-up of the electronic states", "method": {"name": "r²SCAN+rVV10, with Löwdin's projections of the states", "program": "our DFT code", "known_error": "In our tests on 61 crystals, our DFT code and VASP agreed within 0.05 eV on a centre and 1 point on a share nine times in ten, but another choice of orbitals often changes a share by 10 to 60% of itself, and typically moves a centre by 0.1 eV, or by 0.3 for an early metal's d and 0.7 for a metal's p."}, "notes": ["Our DFT code projects the states on free atoms' orbitals, made orthogonal by Löwdin's method, and our own script averages over energy, so counts and shares are approximate.", "A shell's centre is the mean energy of the middle 80% of its filled states, over all its element's atoms, and its marks are the means around their 10% and 90% points. Its count includes its share of the bonds, so a formally empty shell has one too.", "What a shell has below the lowest energy that is counted, as in the 2s bands of N, O and F, is left out, so its count can be short.", "Energies are from the valence-band top, and states are counted down to −12 eV, or −17 for Pb 6s. A shell may have gaps between its marks, so its centre is a mean and needn't be a level. Weight in a distant band can pull a mark far out, and the centre too.", "The shares of the highest filled and the lowest empty state are means over any states that are degenerate with them. Those within 0.3 eV can differ, since a flatter band nearby can outweigh that state.", "The rest of the states lies in shells that aren't named, such as most elements' outer s, or in no orbital, as between the atoms.", "These states are calculated without spin–orbit coupling, which would split Pb 6p.", "The remaining notes are on the crystal's structure and ground state.", "The gap of a halide in r²SCAN+rVV10 is typically 25 to 35% too narrow, by our tests.", "With spin–orbit coupling a gap in r²SCAN+rVV10 is usually too narrow, so it needn't be nearer the real one than the gap without."], "structure": {"cell": {"a": 4.435, "b": 14.472, "c": 4.359, "beta": 91.77}, "sites": [["Pb", "4e", 0.2063, 0.0913, 0.2546], ["B", "4e", 0.2902, 0.708, 0.6833], ["O", "4e", 0.2045, 0.7151, 0.3661], ["F", "4e", 0.1688, 0.6222, 0.791], ["F", "4e", 0.2497, 0.5034, 0.2719], ["F", "4e", 0.3856, 0.1947, 0.7809]], "relaxed_in": "r²SCAN+rVV10", "starting_structure": "a guess, made by putting other elements into another crystal's structure, and relaxing or resizing it with learned potentials"}, "values": {"filled_shells": {"Pb 6s": {"electrons_per_atom": 1.9, "centre_eV": -4.27, "lower_mark_eV": -6.8, "upper_mark_eV": -0.3}, "Pb 6p": {"electrons_per_atom": 0.7, "centre_eV": -3.21, "lower_mark_eV": -5.6, "upper_mark_eV": -1.3}, "B 2p": {"electrons_per_atom": 0.9, "centre_eV": -5.67, "lower_mark_eV": -7.3, "upper_mark_eV": -2.8}, "O 2p": {"electrons_per_atom": 4.9, "centre_eV": -2.66, "lower_mark_eV": -7.2, "upper_mark_eV": -0.4}, "F 2p": {"electrons_per_atom": 5.6, "centre_eV": -3.24, "lower_mark_eV": -6.2, "upper_mark_eV": -1.4}}, "shares_within_0.3_eV_of_the_valence_band_top_percent": {"O 2p": 40, "F 2p": 35, "Pb 6s": 21, "Pb 6p": 1, "B 2p": 1, "the rest": 2}, "shares_within_0.3_eV_of_the_conduction_band_bottom_percent": {"Pb 6p": 80, "F 2p": 4, "O 2p": 2, "B 2p": 2, "Pb 6s": 1, "the rest": 11}, "shares_of_the_highest_filled_state_percent": {"O 2p": 46, "F 2p": 32, "Pb 6s": 19, "Pb 6p": 1, "B 2p": 1, "the rest": 1}, "shares_of_the_lowest_empty_state_percent": {"Pb 6p": 80, "F 2p": 4, "B 2p": 2, "O 2p": 1, "Pb 6s": 1, "the rest": 12}}, "ground_state": {"method": "r²SCAN+rVV10", "program": "our DFT code", "energy_above_hull_meV_per_atom": 0, "magnetic_order": "none"}, "run_times": {"this_property": ["Our DFT code, r²SCAN+rVV10 single point with density of states (24 atoms, 108 k-points, 676-point k-mesh for the density of states): 82 s on 16 vCPUs (Intel Xeon)."]}}